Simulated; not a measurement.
{"series": "Diffusion of the Co vacancy along grain boundaries of CoSi2 (fluorite)", "what_changes": "the boundary", "about": "These values are gathered from the members' own records, and the series may have further members that aren't given here. A pair of members is compared in the methods that have both. The methods disagree on it if two put it in opposite orders, each by more than any stated margin, and it's otherwise too close to tell if one is within that margin. Signs are counted likewise. A percentage is null where the mean size is within the margin. Agreement between methods doesn't show that they're right.", "quantities": [{"quantity": "migration barrier in the easiest direction, in eV", "methods_and_checks": ["r²SCAN forms and saddles in the DFT code, from a learned potential's search, with the other methods as single points on those structures, scaled to their own lattices. They're at 0 K, with one defect in a small periodic cell. Each migration barrier counts from the lowest state in its own cell, so a boundary that binds the mover can have a higher one than the crystal and still carry more. A migration barrier leaves out the cost of forming the defect. Antisites weren't sought beside a guest, while one of the host's own defects stands for any small group that was found with that atom less or more. Too few measurements could be compared to pass or fail our migration barriers in conducting compounds. The mean error of r²SCAN was 1.56 eV for 3 loosely measured activation energies of guests in films of TiN (205% of their size, with all of ours too high). Such measurements disagree widely, and a film may have open gaps between its grains. "], "members": [{"member": "Σ3 (112)[1-10] symmetric tilt boundary", "r²SCAN": 1.68, "PBEsol": 1.59, "RPBE": 1.45}, {"member": "Σ9 (221)[1-10] symmetric tilt boundary", "r²SCAN": 1.11, "PBEsol": 0.91, "RPBE": 0.96}, {"member": "Σ11 (113)[1-10] symmetric tilt boundary", "r²SCAN": 2.06, "PBEsol": 2.01, "RPBE": 1.74}, {"member": "Σ5 (310)[001] symmetric tilt boundary", "note": "At the boundary its lowest form is Si on Co, Si on Co and an empty site of Si, which in r²SCAN is 0.33 eV under the lowest listed one with no antisite.", "r²SCAN": 2.61, "PBEsol": 2.23, "RPBE": 2.14}], "agreement": {"margin": 0.05, "all methods": {"on_each_member's_sign": {"agree": 4, "disagree": 0}, "on_each_pair's_order": {"agree": 6, "disagree": 0}}, "PBEsol against r²SCAN": {"on_each_member's_sign": {"agree": 4, "disagree": 0}, "on_each_pair's_order": {"agree": 6, "disagree": 0}, "mean_difference": -0.18, "mean_absolute_difference_as_percent_of_the_mean_size": 9.7, "mean_absolute_difference_in_changes_between_members_as_percent_of_their_mean_size": 22.5}, "RPBE against r²SCAN": {"on_each_member's_sign": {"agree": 4, "disagree": 0}, "on_each_pair's_order": {"agree": 6, "disagree": 0}, "mean_difference": -0.292, "mean_absolute_difference_as_percent_of_the_mean_size": 15.7, "mean_absolute_difference_in_changes_between_members_as_percent_of_their_mean_size": 21.5}}}, {"quantity": "segregation energy of the lowest state, in eV (negative where it's bound)", "methods_and_checks": ["r²SCAN forms and saddles in the DFT code, from a learned potential's search, with the other methods as single points on those structures, scaled to their own lattices. They're at 0 K, with one defect in a small periodic cell. Each migration barrier counts from the lowest state in its own cell, so a boundary that binds the mover can have a higher one than the crystal and still carry more. A migration barrier leaves out the cost of forming the defect. Antisites weren't sought beside a guest, while one of the host's own defects stands for any small group that was found with that atom less or more. Too few measurements could be compared to pass or fail our migration barriers in conducting compounds. The mean error of r²SCAN was 1.56 eV for 3 loosely measured activation energies of guests in films of TiN (205% of their size, with all of ours too high). Such measurements disagree widely, and a film may have open gaps between its grains. "], "members": [{"member": "Σ3 (112)[1-10] symmetric tilt boundary", "r²SCAN": -0.82, "PBEsol": -0.77, "RPBE": -0.71}, {"member": "Σ9 (221)[1-10] symmetric tilt boundary", "r²SCAN": -0.75, "PBEsol": -0.8, "RPBE": -0.76}, {"member": "Σ11 (113)[1-10] symmetric tilt boundary", "r²SCAN": -1.74, "PBEsol": -1.52, "RPBE": -1.5}, {"member": "Σ5 (310)[001] symmetric tilt boundary", "note": "At the boundary its lowest form is Si on Co, Si on Co and an empty site of Si, which in r²SCAN is 0.33 eV under the lowest listed one with no antisite.", "r²SCAN": -1.35, "PBEsol": -1.02, "RPBE": -1.07}], "agreement": {"margin": 0.05, "all methods": {"on_each_member's_sign": {"agree": 4, "disagree": 0}, "on_each_pair's_order": {"agree": 5, "disagree": 0, "too_close_to_tell": 1}}, "PBEsol against r²SCAN": {"on_each_member's_sign": {"agree": 4, "disagree": 0}, "on_each_pair's_order": {"agree": 5, "disagree": 0, "too_close_to_tell": 1}, "mean_difference": 0.137, "mean_absolute_difference_as_percent_of_the_mean_size": 13.9, "mean_absolute_difference_in_changes_between_members_as_percent_of_their_mean_size": 37.4}, "RPBE against r²SCAN": {"on_each_member's_sign": {"agree": 4, "disagree": 0}, "on_each_pair's_order": {"agree": 5, "disagree": 0, "too_close_to_tell": 1}, "mean_difference": 0.155, "mean_absolute_difference_as_percent_of_the_mean_size": 13.7, "mean_absolute_difference_in_changes_between_members_as_percent_of_their_mean_size": 28.6}}}, {"quantity": "migration barrier in the easiest direction less the perfect crystal's, in eV", "methods_and_checks": ["r²SCAN forms and saddles in the DFT code, from a learned potential's search, with the other methods as single points on those structures, scaled to their own lattices. They're at 0 K, with one defect in a small periodic cell. Each migration barrier counts from the lowest state in its own cell, so a boundary that binds the mover can have a higher one than the crystal and still carry more. A migration barrier leaves out the cost of forming the defect. Antisites weren't sought beside a guest, while one of the host's own defects stands for any small group that was found with that atom less or more. Too few measurements could be compared to pass or fail our migration barriers in conducting compounds. The mean error of r²SCAN was 1.56 eV for 3 loosely measured activation energies of guests in films of TiN (205% of their size, with all of ours too high). Such measurements disagree widely, and a film may have open gaps between its grains. "], "members": [{"member": "Σ3 (112)[1-10] symmetric tilt boundary", "r²SCAN": -0.94, "PBEsol": -0.97, "RPBE": -0.87}, {"member": "Σ9 (221)[1-10] symmetric tilt boundary", "r²SCAN": -1.52, "PBEsol": -1.65, "RPBE": -1.36}, {"member": "Σ11 (113)[1-10] symmetric tilt boundary", "r²SCAN": -0.57, "PBEsol": -0.55, "RPBE": -0.58}, {"member": "Σ5 (310)[001] symmetric tilt boundary", "note": "At the boundary its lowest form is Si on Co, Si on Co and an empty site of Si, which in r²SCAN is 0.33 eV under the lowest listed one with no antisite.", "r²SCAN": -0.02, "PBEsol": -0.33, "RPBE": -0.17}], "agreement": {"margin": 0.05, "all methods": {"on_each_member's_sign": {"agree": 3, "disagree": 0, "too_close_to_tell": 1}, "on_each_pair's_order": {"agree": 6, "disagree": 0}}, "PBEsol against r²SCAN": {"on_each_member's_sign": {"agree": 3, "disagree": 0, "too_close_to_tell": 1}, "on_each_pair's_order": {"agree": 6, "disagree": 0}, "mean_difference": -0.113, "mean_absolute_difference_as_percent_of_the_mean_size": 16.1, "mean_absolute_difference_in_changes_between_members_as_percent_of_their_mean_size": 22.4}, "RPBE against r²SCAN": {"on_each_member's_sign": {"agree": 3, "disagree": 0, "too_close_to_tell": 1}, "on_each_pair's_order": {"agree": 6, "disagree": 0}, "mean_difference": 0.0175, "mean_absolute_difference_as_percent_of_the_mean_size": 12.8, "mean_absolute_difference_in_changes_between_members_as_percent_of_their_mean_size": 20.7}}}, {"quantity": "activation energy of that mover's dilute flux in the easiest direction less the perfect crystal's, in eV (with the segregation energy counted)", "methods_and_checks": ["r²SCAN forms and saddles in the DFT code, from a learned potential's search, with the other methods as single points on those structures, scaled to their own lattices. They're at 0 K, with one defect in a small periodic cell. Each migration barrier counts from the lowest state in its own cell, so a boundary that binds the mover can have a higher one than the crystal and still carry more. A migration barrier leaves out the cost of forming the defect. Antisites weren't sought beside a guest, while one of the host's own defects stands for any small group that was found with that atom less or more. Too few measurements could be compared to pass or fail our migration barriers in conducting compounds. The mean error of r²SCAN was 1.56 eV for 3 loosely measured activation energies of guests in films of TiN (205% of their size, with all of ours too high). Such measurements disagree widely, and a film may have open gaps between its grains. "], "members": [{"member": "Σ3 (112)[1-10] symmetric tilt boundary", "r²SCAN": -1.77, "PBEsol": -1.74, "RPBE": -1.58}, {"member": "Σ9 (221)[1-10] symmetric tilt boundary", "r²SCAN": -2.26, "PBEsol": -2.45, "RPBE": -2.12}, {"member": "Σ11 (113)[1-10] symmetric tilt boundary", "r²SCAN": -2.31, "PBEsol": -2.07, "RPBE": -2.08}, {"member": "Σ5 (310)[001] symmetric tilt boundary", "note": "At the boundary its lowest form is Si on Co, Si on Co and an empty site of Si, which in r²SCAN is 0.33 eV under the lowest listed one with no antisite.", "r²SCAN": -1.37, "PBEsol": -1.36, "RPBE": -1.24}], "agreement": {"margin": 0.05, "all methods": {"on_each_member's_sign": {"agree": 4, "disagree": 0}, "on_each_pair's_order": {"agree": 5, "disagree": 0, "too_close_to_tell": 1}}, "PBEsol against r²SCAN": {"on_each_member's_sign": {"agree": 4, "disagree": 0}, "on_each_pair's_order": {"agree": 5, "disagree": 0, "too_close_to_tell": 1}, "mean_difference": 0.0225, "mean_absolute_difference_as_percent_of_the_mean_size": 6.1, "mean_absolute_difference_in_changes_between_members_as_percent_of_their_mean_size": 39.6}, "RPBE against r²SCAN": {"on_each_member's_sign": {"agree": 4, "disagree": 0}, "on_each_pair's_order": {"agree": 5, "disagree": 0, "too_close_to_tell": 1}, "mean_difference": 0.172, "mean_absolute_difference_as_percent_of_the_mean_size": 8.9, "mean_absolute_difference_in_changes_between_members_as_percent_of_their_mean_size": 10.6}}}]}